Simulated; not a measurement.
{"material": "I-4 ZnGa₂Se₄(001) on P-3m1 La₂O₂S(01-11)", "family": "junctions of semiconductors and insulators", "design": {"substrate": "La2O2S", "film": "ZnGa2Se4", "fit": 1}, "method": "One abrupt interface between two stoichiometric slabs in vacuum, at 0 K, with the film strained to the substrate. Indices are on the axes of each space group's standard setting. Each crystal was relaxed beforehand in r²SCAN+rVV10 in VASP. The learned potential PET-MAD ranked its faces and endings, and with D3 chose the arrangement, and but for magnetic metals and some other magnets set the film's thinning and inner displacements and each slab's far face, which DFT holds as they are. r²SCAN+rVV10 in our DFT code (PAW, 480 eV, dipole correction) relaxed up to 6 Å on each side of the interface, and the same atoms of each slab alone, for up to three pairs of endings. The values are those of the pair with the highest work of separation less the cost of its two cuts, which is the potential's less what the bare slabs gain in DFT. Band edges are those of the unstrained bulk crystals in HSE06, plus any spin–orbit shift from r²SCAN in VASP, lined up by the atoms' potentials in each slab's middle, and followed to the interface along any field there.", "check_against_measurements": {"summary": "The valence offsets were compared with published measurements on 103 pairs, whatever face was measured, and the conduction offsets on 40, many of them derived from measured gaps. They were 0.91 and 0.93 eV off (root mean square). Half of the valence offsets were within 0.38 eV, but 19 missed by over 1 eV, and the worst by 3.9 eV. Sorted afterwards, those with a face that is said to be made neutral by a partly filled plane, or with a warning of a field, did no better than predicting no change, and those with a gap of over 6 eV were about 1.2 eV off. The work and the dipole are unchecked. About a fifth of the library was added after this comparison: most of its magnets, ordered alloys and semimetals, every crystal of over 24 atoms, and those with Pr, Nd or a noble gas.", "properties": {"valence offset": {"bar": "missed, with a mean error in a change of 0.92 eV, against a bar of 0.35 and 1.76 for predicting no change", "least_change_taken_as_resolved": "0.95 eV"}, "conduction offset": {"bar": "missed, with a mean error in a change of 0.70 eV, against a bar of 0.35 and 1.42 for predicting no change", "least_change_taken_as_resolved": "0.95 eV"}}}, "known_limit": "Our DFT code often warns that a k-mesh, which is shifted off Γ, lacks the crystal's symmetry. For 107 bulk crystals with that warning, the HSE06 gaps were within 0.1 eV of VASP's. Its effect on the slabs is untested.", "warnings": ["Nothing tests how far the two crystals would react in time, or whether this interface could be grown. Other faces, endings or oxygen contents can give very different values."], "caution": "Some of these results are doubtful; see the notes after them.", "substrate": {"formula": "La2O2S", "space_group": "P-3m1", "lattice_lengths_A": [4.042, 4.042, 6.931], "face": "(01-11)", "cells_in_the_ending": 1, "outer_planes_before_relaxing": "O, LaS at 0.8 Å, La at 1.1 Å, O at 1.8 Å", "on_the_relaxed_bare_face": "each element's outermost atom lies at a depth of 0.0 Å for O, 0.5 Å for La and 0.6 Å for S", "hse06_gap_eV": 4.08, "r2scan_rvv10_gap_without_spin_orbit_coupling_eV": 3.34, "spin_orbit_coupling_included": true, "bare_ionisation_energy_eV": 5.66, "bare_electron_affinity_eV": 1.58}, "film": {"formula": "ZnGa2Se4", "space_group": "I-4", "lattice_lengths_A": [5.533, 5.533, 10.876], "face": "(001)", "cells_in_the_ending": 2, "outer_planes_before_relaxing": "Ga, Se₄ at 1.3 Å, Zn₂Ga₂ at 2.7 Å", "on_the_relaxed_bare_face": "each element's outermost atom lies at a depth of 0.0 Å for Se, 1.1 Å for Ga and 1.5 Å for Zn", "note": "The lattice lengths are the unstrained crystal's, and the bare levels the strained film's.", "hse06_gap_eV": 2.43, "r2scan_rvv10_gap_without_spin_orbit_coupling_eV": 2.05, "spin_orbit_coupling_included": true, "bare_ionisation_energy_eV": 6.92, "bare_electron_affinity_eV": 4.5}, "fit": "4 cells of ZnGa₂Se₄(001) on 4 of La₂O₂S(01-11), with [1-10] along [2-1-10], in 125.6 Å² and 232 atoms; the film is strained by +3.3% and −0.8% in the plane and −1.3% along its normal", "values": {"valence_offset_eV": 1.17, "conduction_offset_eV": -0.48, "work_of_separation_J_per_m2": 1.04, "shortest_distance_across_A": 1.91, "interface_dipole_eV": 2.44, "alignment": "straddling (type I), with the lower conduction edge in ZnGa₂Se₄ and the higher valence edge in ZnGa₂Se₄"}, "standard_errors": {}, "definitions": {"valence_offset_eV": "The film's valence edge less the substrate's.", "conduction_offset_eV": "The film's conduction edge less the substrate's.", "work_of_separation_J_per_m2": "The energy to part the interface into two relaxed slabs, with the film still strained.", "shortest_distance_across_A": "The shortest distance between an atom of the substrate and one of the film.", "interface_dipole_eV": "How far joining raises the film's levels against the substrate's, from where a common vacuum level puts them."}, "search": ["the learned potential PET-MAD, with D3's dispersion, relaxed 32 placings of 2 pairs of endings, and has a work of separation of 1.05 J/m² for this one", "La₂O₂S ends, before relaxing and in one cell of its face, in O, LaS at 0.8 Å, La at 1.1 Å, O at 1.8 Å", "ZnGa₂Se₄(001) is made neutral by a partly filled outer plane, and ends, before relaxing and in 2 cells of its face, in Ga, Se₄ at 1.3 Å, Zn₂Ga₂ at 2.7 Å"], "other_endings": ["in the same DFT with ZnGa₂Se₄ ending in ZnGa, Se₄ at 1.4 Å, Ga₂ at 2.7 Å, which ranks 0.28 J/m² behind: valence offset +0.82 eV, conduction offset −0.84 eV, dipole +1.77 eV and work of separation 0.87 J/m², with a bare ionisation energy of 6.62 eV for ZnGa₂Se₄ and Ga–O nearest across (its joined cell's furthest atom, of Ga, moved 1.95 Å; less sure, for a rearranged joined cell and a rearranged bare slab)"], "bonding": "shortest distance across 1.91 Å (Ga–O, the film's atom first); contacts within 1.17 times their covalent radii and 0.7 Å of both atoms' shortest: Ga–O 1.6 per nm² at 1.91 Å, Ga–S 1.6 per nm² at 2.38–2.39 Å, Se–La 8.8 per nm² at 3.14–3.81 Å", "structure": {"cell_A": [[-8.085, 0.0, 0.0], [0.0, -15.531, 0.0], [0.0, 0.0, 51.84]], "symbols": "O La S La O O La S La O O La S La O O La S La O O La S La O O La S La O O La S La O O La S La O O La S La O O La S La O O La S La O O La S La O O La S La O O La S La O O La S La O O La S La O O La S La O O La S La O O La S La O O La S La O O La S La O O La S La O O La S La O O La S La O Ga Se Se Se Se Zn Ga Zn Ga Se Se Se Se Ga Ga Se Se Se Se Zn Ga Zn Ga Se Se Se Se Ga Ga Se Se Se Se Zn Ga Zn Ga Se Se Se Se Ga Ga Se Se Se Se Zn Ga Zn Ga Se Se Se Se Ga Ga Se Se Se Se Zn Ga Zn Ga Se Se Se Se Ga Ga Se Se Se Se Zn Ga Zn Ga Se Se Se Se Ga Ga Se Se Se Se Zn Ga Zn Ga Se Se Se Se Ga Ga Se Se Se Se Zn Ga Zn Ga Se Se Se Se Ga", "substrate_atoms": 120, "positions_from_the_learned_potential_A": [[-2.02, -4.26, 6.75], [-4.05, -5.34, 7.28], [-2.02, -7.7, 7.33], [-2.02, -2.17, 7.7], [-4.04, -3.21, 8.45], [-4.04, -5.86, 9.62], [-2.02, -6.96, 10.35], [-2.02, -1.45, 10.56], [-4.04, -3.72, 10.75], [-2.02, -4.8, 11.46], [-2.02, -7.44, 12.74], [-2.02, -0.77, 13.49], [-4.04, -3.03, 13.66], [-2.02, -5.29, 13.83], [-4.04, -6.38, 14.58], [-2.02, -1.26, 15.86], [-4.04, -2.35, 16.62], [-2.02, -4.61, 16.78], [-4.04, -6.87, 16.95], [-4.04, -0.19, 17.71], [-4.09, -2.83, 18.98], [-2.04, -3.94, 19.7], [-4.04, -6.14, 19.96], [-4.08, -0.63, 20.03], [-2.04, -1.74, 20.68], [-2.05, -4.41, 22.09], [-4.17, -5.41, 22.97], [-6.03, -7.63, 22.91], [-2.3, -2.18, 22.96], [-4.19, -3.24, 23.54], [-0.0, -12.03, 6.75], [-2.03, -13.11, 7.28], [-0.0, -15.47, 7.33], [-0.0, -9.94, 7.7], [-2.02, -10.97, 8.45], [-2.02, -13.62, 9.62], [-0.0, -14.72, 10.35], [-0.0, -9.22, 10.56], [-2.02, -11.48, 10.75], [-8.08, -12.57, 11.46], [-0.0, -15.21, 12.74], [-8.08, -8.54, 13.49], [-2.02, -10.8, 13.66], [-0.0, -13.05, 13.83], [-2.02, -14.15, 14.58], [-0.0, -9.02, 15.86], [-2.02, -10.12, 16.62], [0.0, -12.37, 16.78], [-2.02, -14.63, 16.95], [-2.02, -7.96, 17.71], [-2.01, -10.58, 18.97], [-8.07, -11.71, 19.7], [-1.99, -13.93, 19.93], [-1.99, -8.42, 20.04], [-8.05, -9.51, 20.68], [-8.05, -12.18, 22.09], [-1.93, -13.07, 23.08], [-4.09, -15.4, 22.89], [-7.81, -9.97, 22.96], [-1.81, -10.69, 23.93], [-6.07, -4.26, 6.75], [-0.01, -5.34, 7.28], [-6.07, -7.7, 7.33], [-6.07, -2.17, 7.7], [-0.0, -3.21, 8.45], [-0.0, -5.86, 9.62], [-6.07, -6.96, 10.35], [-6.07, -1.45, 10.56], [-0.0, -3.72, 10.75], [-6.06, -4.8, 11.46], [-6.06, -7.44, 12.74], [-6.06, -0.77, 13.49], [-8.08, -3.03, 13.66], [-6.06, -5.29, 13.83], [-8.08, -6.38, 14.58], [-6.06, -1.26, 15.86], [-8.08, -2.35, 16.62], [-6.06, -4.61, 16.78], [-0.0, -6.87, 16.95], [-8.08, -0.19, 17.71], [-0.01, -2.82, 18.97], [-6.11, -3.91, 19.75], [-0.02, -6.16, 19.93], [-0.03, -0.65, 20.04], [-6.11, -1.73, 20.79], [-6.3, -4.33, 22.13], [-0.1, -5.3, 23.08], [-1.87, -7.69, 23.22], [-6.09, -2.15, 23.12], [-0.24, -2.9, 23.94], [-4.05, -12.03, 6.75], [-6.07, -13.11, 7.28], [-4.04, -15.47, 7.33], [-4.04, -9.94, 7.7], [-6.06, -10.97, 8.45], [-6.07, -13.62, 9.62], [-4.05, -14.72, 10.35], [-4.04, -9.22, 10.56], [-6.06, -11.48, 10.75], [-4.04, -12.57, 11.46], [-4.04, -15.21, 12.74], [-4.04, -8.54, 13.49], [-6.06, -10.8, 13.66], [-4.04, -13.05, 13.83], [-6.06, -14.15, 14.58], [-4.04, -9.02, 15.86], [-6.06, -10.12, 16.62], [-4.04, -12.37, 16.78], [-6.06, -14.63, 16.95], [-6.06, -7.96, 17.71], [-6.01, -10.59, 18.98], [-4.0, -11.68, 19.75], [-6.07, -13.91, 19.95], [-6.02, -8.39, 20.03], [-3.99, -9.49, 20.78], [-3.8, -12.1, 22.13], [-5.94, -13.17, 22.97], [-0.12, -15.44, 23.24], [-4.01, -9.89, 23.1], [-5.9, -11.0, 23.52], [-5.02, -5.25, 44.97], [-5.08, -15.21, 44.88], [-0.94, -7.25, 45.09], [-1.06, -3.28, 45.09], [-5.0, -3.06, 44.87], [-2.66, -14.97, 43.49], [-7.33, -15.01, 43.52], [-7.42, -3.31, 43.49], [-2.75, -3.26, 43.52], [-7.14, -1.37, 42.04], [-7.0, -5.29, 42.09], [-3.08, -5.22, 42.09], [-2.94, -1.38, 42.03], [-1.0, -5.26, 40.81], [-5.04, -1.37, 40.83], [-1.03, -15.06, 39.55], [-5.02, -7.1, 39.55], [-5.07, -3.41, 39.55], [-0.97, -3.21, 39.55], [-7.06, -14.96, 38.15], [-3.02, -14.96, 38.15], [-3.02, -3.31, 38.15], [-7.07, -3.31, 38.15], [-3.09, -1.35, 36.69], [-2.95, -5.28, 36.69], [-7.13, -5.23, 36.69], [-6.99, -1.4, 36.69], [-5.04, -5.25, 35.47], [-1.0, -1.37, 35.47], [-5.07, -15.06, 34.18], [-0.97, -7.1, 34.18], [-1.03, -3.41, 34.18], [-5.02, -3.21, 34.18], [-3.02, -14.96, 32.78], [-7.07, -14.96, 32.78], [-7.06, -3.31, 32.78], [-3.02, -3.31, 32.78], [-7.13, -1.35, 31.32], [-6.99, -5.28, 31.32], [-3.09, -5.23, 31.32], [-2.95, -1.4, 31.32], [-0.99, -5.26, 30.12], [-5.02, -1.37, 30.09], [-0.99, -15.04, 28.8], [-5.11, -7.04, 28.84], [-4.84, -3.44, 28.81], [-0.77, -3.25, 28.78], [-7.16, -7.05, 27.38], [-2.93, -14.84, 27.34], [-2.79, -3.44, 27.36], [-6.83, -3.5, 27.42], [-2.6, -1.36, 26.01], [-2.73, -5.32, 25.84], [-6.66, -5.27, 25.84], [-6.46, -1.35, 26.28], [-0.36, -1.37, 25.08], [-5.02, -13.02, 44.97], [-5.08, -7.45, 44.88], [-0.94, -15.02, 45.09], [-1.06, -11.05, 45.09], [-5.0, -10.82, 44.87], [-2.66, -7.2, 43.49], [-7.33, -7.24, 43.52], [-7.42, -11.08, 43.49], [-2.75, -11.03, 43.52], [-7.14, -9.13, 42.04], [-7.0, -13.06, 42.09], [-3.08, -12.98, 42.09], [-2.94, -9.14, 42.03], [-1.0, -13.02, 40.81], [-5.04, -9.14, 40.83], [-1.03, -7.3, 39.55], [-5.02, -14.86, 39.55], [-5.07, -11.18, 39.55], [-0.97, -10.98, 39.55], [-7.06, -7.2, 38.15], [-3.02, -7.2, 38.15], [-3.02, -11.08, 38.15], [-7.07, -11.08, 38.15], [-3.09, -9.11, 36.69], [-2.95, -13.05, 36.69], [-7.13, -13.0, 36.69], [-6.99, -9.16, 36.69], [-5.04, -13.02, 35.47], [-1.0, -9.14, 35.47], [-5.07, -7.3, 34.18], [-0.97, -14.86, 34.18], [-1.03, -11.18, 34.18], [-5.02, -10.98, 34.18], [-3.02, -7.2, 32.78], [-7.07, -7.2, 32.78], [-7.06, -11.08, 32.78], [-3.02, -11.08, 32.78], [-7.13, -9.11, 31.32], [-6.99, -13.05, 31.32], [-3.09, -13.0, 31.32], [-2.95, -9.16, 31.32], [-1.01, -13.02, 30.12], [-5.07, -9.13, 30.08], [-1.08, -7.29, 28.81], [-4.9, -14.84, 28.81], [-5.32, -11.18, 28.78], [-1.15, -11.0, 28.8], [-6.99, -14.74, 27.48], [-3.1, -7.01, 27.45], [-3.22, -11.3, 27.47], [-7.32, -11.18, 27.32], [-3.63, -9.12, 26.29], [-3.41, -13.07, 25.85], [-7.4, -13.03, 25.82], [-7.5, -9.11, 25.99], [-1.66, -9.16, 25.08]], "relaxed_positions_A": [[-2.02, -4.26, 6.75], [-4.05, -5.34, 7.28], [-2.02, -7.7, 7.33], [-2.02, -2.17, 7.7], [-4.04, -3.21, 8.45], [-4.04, -5.86, 9.62], [-2.02, -6.96, 10.35], [-2.02, -1.45, 10.56], [-4.04, -3.72, 10.75], [-2.02, -4.8, 11.46], [-2.02, -7.44, 12.74], [-2.02, -0.77, 13.49], [-4.04, -3.03, 13.66], [-2.02, -5.29, 13.83], [-4.04, -6.38, 14.58], [-2.02, -1.26, 15.86], [-4.04, -2.35, 16.62], [-2.02, -4.61, 16.78], [-4.04, -6.87, 16.95], [-4.04, -0.19, 17.71], [-4.08, -2.85, 18.98], [-2.04, -3.96, 19.72], [-4.04, -6.16, 19.97], [-4.08, -0.64, 20.05], [-2.04, -1.76, 20.7], [-2.03, -4.44, 22.11], [-4.15, -5.44, 22.99], [-6.03, -7.66, 22.93], [-2.28, -2.22, 22.98], [-4.18, -3.27, 23.53], [-0.0, -12.03, 6.75], [-2.03, -13.11, 7.28], [-0.0, -15.47, 7.33], [-0.0, -9.94, 7.7], [-2.02, -10.97, 8.45], [-2.02, -13.62, 9.62], [-0.0, -14.72, 10.35], [-0.0, -9.22, 10.56], [-2.02, -11.48, 10.75], [-8.08, -12.57, 11.46], [0.0, -15.21, 12.74], [-8.08, -8.54, 13.49], [-2.02, -10.8, 13.66], [0.0, -13.05, 13.83], [-2.02, -14.15, 14.58], [0.0, -9.02, 15.86], [-2.02, -10.12, 16.62], [0.0, -12.37, 16.78], [-2.02, -14.63, 16.95], [-2.02, -7.96, 17.71], [-2.01, -10.59, 18.97], [-8.07, -11.73, 19.71], [-2.0, -13.95, 19.94], [-1.99, -8.43, 20.05], [-8.06, -9.53, 20.7], [-8.07, -12.21, 22.1], [-1.94, -13.1, 23.09], [-4.08, -15.43, 22.92], [-7.83, -10.0, 22.98], [-1.81, -10.71, 23.98], [-6.07, -4.26, 6.75], [-0.01, -5.34, 7.28], [-6.07, -7.7, 7.33], [-6.07, -2.17, 7.7], [-0.0, -3.21, 8.45], [-0.0, -5.86, 9.62], [-6.07, -6.96, 10.35], [-6.07, -1.45, 10.56], [-0.0, -3.72, 10.75], [-6.06, -4.8, 11.46], [-6.06, -7.44, 12.74], [-6.06, -0.77, 13.49], [-8.08, -3.03, 13.66], [-6.06, -5.29, 13.83], [-8.08, -6.38, 14.58], [-6.06, -1.26, 15.86], [-8.08, -2.35, 16.62], [-6.06, -4.61, 16.78], [0.0, -6.87, 16.95], [-8.08, -0.19, 17.71], [-0.01, -2.83, 18.97], [-6.11, -3.93, 19.77], [-0.02, -6.18, 19.94], [-0.03, -0.67, 20.05], [-6.11, -1.74, 20.81], [-6.3, -4.36, 22.15], [-0.08, -5.33, 23.11], [-1.88, -7.73, 23.23], [-6.08, -2.17, 23.14], [-0.23, -2.92, 23.99], [-4.05, -12.03, 6.75], [-6.07, -13.11, 7.28], [-4.04, -15.47, 7.33], [-4.04, -9.94, 7.7], [-6.06, -10.97, 8.45], [-6.07, -13.62, 9.62], [-4.05, -14.72, 10.35], [-4.04, -9.22, 10.56], [-6.06, -11.48, 10.75], [-4.04, -12.57, 11.46], [-4.04, -15.21, 12.74], [-4.04, -8.54, 13.49], [-6.06, -10.8, 13.66], [-4.04, -13.05, 13.83], [-6.06, -14.15, 14.58], [-4.04, -9.02, 15.86], [-6.06, -10.12, 16.62], [-4.04, -12.37, 16.78], [-6.06, -14.63, 16.95], [-6.06, -7.96, 17.71], [-6.02, -10.61, 18.98], [-4.0, -11.7, 19.76], [-6.06, -13.92, 19.97], [-6.03, -8.41, 20.05], [-3.99, -9.5, 20.8], [-3.81, -12.12, 22.15], [-5.95, -13.2, 22.98], [-0.11, -15.47, 23.25], [-4.02, -9.92, 23.13], [-5.91, -11.03, 23.52], [-5.02, -5.25, 44.98], [-5.08, -15.21, 44.9], [-0.94, -7.25, 45.11], [-1.06, -3.28, 45.11], [-5.0, -3.06, 44.89], [-2.66, -14.97, 43.51], [-7.33, -15.01, 43.54], [-7.42, -3.31, 43.51], [-2.75, -3.26, 43.53], [-7.14, -1.37, 42.05], [-7.0, -5.29, 42.1], [-3.09, -5.22, 42.1], [-2.94, -1.38, 42.05], [-1.0, -5.26, 40.83], [-5.04, -1.37, 40.84], [-1.03, -15.06, 39.57], [-5.02, -7.1, 39.57], [-5.07, -3.41, 39.57], [-0.98, -3.21, 39.57], [-7.06, -14.96, 38.17], [-3.03, -14.96, 38.17], [-3.02, -3.32, 38.17], [-7.07, -3.31, 38.17], [-3.09, -1.35, 36.71], [-2.95, -5.28, 36.71], [-7.14, -5.23, 36.71], [-6.99, -1.4, 36.71], [-5.04, -5.25, 35.48], [-1.0, -1.37, 35.48], [-5.07, -15.06, 34.2], [-0.98, -7.1, 34.2], [-1.03, -3.41, 34.2], [-5.02, -3.21, 34.2], [-3.02, -14.96, 32.8], [-7.07, -14.96, 32.8], [-7.06, -3.32, 32.8], [-3.03, -3.31, 32.8], [-7.14, -1.35, 31.34], [-6.99, -5.28, 31.34], [-3.09, -5.23, 31.34], [-2.95, -1.4, 31.34], [-0.99, -5.25, 30.12], [-5.02, -1.37, 30.09], [-0.99, -15.04, 28.82], [-5.12, -7.04, 28.87], [-4.84, -3.44, 28.84], [-0.77, -3.25, 28.8], [-7.17, -7.05, 27.4], [-2.93, -14.84, 27.36], [-2.79, -3.44, 27.37], [-6.83, -3.52, 27.44], [-2.6, -1.36, 26.02], [-2.72, -5.31, 25.86], [-6.64, -5.28, 25.86], [-6.44, -1.35, 26.3], [-0.35, -1.39, 25.13], [-5.02, -13.02, 44.98], [-5.08, -7.45, 44.9], [-0.94, -15.02, 45.11], [-1.06, -11.05, 45.11], [-5.0, -10.82, 44.89], [-2.66, -7.2, 43.51], [-7.33, -7.24, 43.54], [-7.42, -11.08, 43.51], [-2.75, -11.03, 43.53], [-7.14, -9.13, 42.05], [-7.0, -13.06, 42.1], [-3.09, -12.98, 42.1], [-2.94, -9.14, 42.05], [-1.0, -13.02, 40.83], [-5.04, -9.14, 40.84], [-1.03, -7.3, 39.57], [-5.02, -14.86, 39.57], [-5.07, -11.18, 39.57], [-0.98, -10.98, 39.57], [-7.06, -7.2, 38.17], [-3.03, -7.2, 38.17], [-3.02, -11.08, 38.17], [-7.07, -11.08, 38.17], [-3.09, -9.11, 36.71], [-2.95, -13.05, 36.71], [-7.14, -13.0, 36.71], [-6.99, -9.16, 36.71], [-5.04, -13.02, 35.48], [-1.0, -9.14, 35.48], [-5.07, -7.3, 34.2], [-0.98, -14.86, 34.2], [-1.03, -11.18, 34.2], [-5.02, -10.98, 34.2], [-3.02, -7.2, 32.8], [-7.07, -7.2, 32.8], [-7.06, -11.08, 32.8], [-3.03, -11.08, 32.8], [-7.14, -9.11, 31.34], [-6.99, -13.05, 31.34], [-3.09, -13.0, 31.34], [-2.95, -9.16, 31.34], [-1.01, -13.02, 30.13], [-5.07, -9.14, 30.08], [-1.09, -7.29, 28.84], [-4.89, -14.83, 28.84], [-5.33, -11.19, 28.8], [-1.15, -11.0, 28.82], [-6.98, -14.74, 27.51], [-3.11, -7.0, 27.47], [-3.23, -11.3, 27.49], [-7.32, -11.19, 27.32], [-3.65, -9.1, 26.31], [-3.42, -13.07, 25.87], [-7.4, -13.04, 25.84], [-7.51, -9.12, 26.0], [-1.67, -9.18, 25.12]], "largest_force_eV_per_A": 0.025}, "notes_on_the_results": {"warnings": ["Alone, the slab of ZnGa₂Se₄ has states deep in its gap, as a face that isn't fully reconstructed does. Its bare levels, the dipole and the work may therefore be far from a real surface's, and so may the line-up where the crystals hardly bond.", "Alone, the slab of ZnGa₂Se₄ has rearranged, moving an atom of Ga by 2.2 Å. Its bare levels are that slab's, and the work is measured against it."]}, "run_times": ["structure search with the learned potential PET-MAD and D3 (232 atoms): 663 s on 16 vCPUs (AMD EPYC).", "r²SCAN+rVV10 potentials and edges of a bulk crystal in our DFT code, 2 runs (5 to 7 atoms): 5 to 11 s each on 16 vCPUs (AMD EPYC).", "HSE06 band edges of a bulk crystal in our DFT code, 2 runs (5 to 7 atoms): 8 to 11 s each on 16 vCPUs (AMD EPYC).", "r²SCAN+rVV10 relaxation of a slab in our DFT code, 5 runs (112 to 232 atoms): 101 to 2,897 s each on 16 vCPUs (AMD EPYC, Intel Xeon).", "r²SCAN+rVV10 single point of a slab in our DFT code, 2 runs (232 atoms): 503 to 514 s each on 60 vCPUs (Intel Xeon).", "r²SCAN+rVV10 single point of a slab in our DFT code, 3 runs (112 to 120 atoms): 143 to 247 s each on 16 vCPUs (Intel Xeon)."]}